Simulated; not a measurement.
{"property": "energy of slip along a plane", "host": "NbAs", "host_structure": "NbAs-type", "slip": "slip by [1 -1 0] on (1 1 2)", "series": ["The slip by [1 -1 0] on (1 1 2) in NbAs-type crystals", "Slip in NbAs-type NbAs"], "definition": "It's the generalised stacking-fault energy: the excess over the perfect crystal, for each unit of area, as the crystal above a plane slips on that below. Its highest value is the unstable fault energy, and isn't a dislocation's Peierls barrier. On the straight path the atoms and the cell relax only along the normal. Its second half mirrors its first. On the free path they also relax sideways, at right angles to the vector. No atom relaxes along the vector, and the plane keeps its smallest cell, so a lower route may exist. This slip was chosen for its wide gap and short vector, and needn't be one that the crystal uses. Where the plane has unlike gaps between its layers of atoms, the curve is for one of them, which the structure shows.", "method": "r²SCAN, with plane waves and PAW, in a leaning periodic cell of 40 atoms with no vacuum, and one slip plane in its 23 Å. The learned potential PET-MAD mapped 187 shifts, up to 1.7 Å to either side of the straight path, in each of 2 gaps between atomic planes, and chose the gap. Its lowest route gave the free path's starts. The plane waves faded out smoothly about a cutoff of 390 eV, with Gaussian smearing of 0.2 eV, and energies are taken to zero width. It was relaxed on 7×5×1 (generalised) k-points, and its energy is on 12×9×2 (generalised). The DFT code's search for lower electronic states ran on each final structure, on the coarser mesh, and included magnetic ones. PBEsol, RPBE and LDA repeated the highest points as single points on r²SCAN's structures, at 300, 300 and 300 eV. The structures were scaled by 0.992 for PBEsol, 1.008 for RPBE and 0.986 for LDA, which brings the pure host to that functional's own volume. There is no spin–orbit coupling, and no vibration or temperature. Neighbours are listed out to 3.20 Å, or to 1.22 times the nearest one's distance if that is more.", "known_errors": "The energy of slip hasn't been checked against measurements. Cells half as long again moved six curves' tops by 0.3% on average. A search on a wider grid, with about four times the points, found no lower unbroken path for any of 20 curves drawn at random.", "geometry_r2SCAN": {"vector_in_the_printed_cells_ang": [4.891, 0.0, 0.0], "its_length_ang": 4.891, "gap_between_the_atomic_planes_ang": 1.887}, "straight_path": {"highest_energy_mJ_per_m2": {"r2SCAN": 2472, "PBEsol": 2442, "RPBE": 2169, "LDA": 2518}, "agreement": "The methods agree on the sign. They span 349, or 15% of their mean size.", "its_share_of_the_vector": 0.5, "steepest_slope_r2SCAN_GPa": 20.47, "curve_r2SCAN": {"share_of_the_vector": [0.062, 0.125, 0.188, 0.25, 0.312, 0.375, 0.438, 0.5], "energy_mJ_per_m2": [176, 652, 1264, 1801, 2123, 2296, 2420, 2472], "restoring_stress_GPa": [11.2, 18.86, 19.58, 13.94, 7.07, 4.6, 3.07, 0.0], "expansion_along_the_normal_ang": [0.01, 0.05, 0.11, 0.16, 0.22, 0.28, 0.36, 0.4], "shortest_distance_across_the_plane_ang": ["Nb–As 2.56", "Nb–As 2.53", "Nb–As 2.54", "Nb–As 2.56", "Nb–As 2.59", "Nb–As 2.64", "Nb–As 2.73", "As–As 2.80"]}, "at_the_highest_point_r2SCAN": {"on_the_coarser_mesh_mJ_per_m2": 2446, "nearest_inequivalent_atoms": [{"element": "Nb", "height_ang": -3.38, "neighbours_ang": "1 As at 2.582, 1 As at 2.588, 1 As at 2.624, 2 As at 2.630, 1 As at 2.637", "bader_charge_e": 1.12}, {"element": "As", "height_ang": -1.55, "neighbours_ang": "1 Nb at 2.582, 1 Nb at 2.588, 1 Nb at 2.638, 2 Nb at 2.644, 1 As at 2.796", "bader_charge_e": -0.97}, {"element": "Nb", "height_ang": -1.09, "neighbours_ang": "1 As at 2.638, 2 As at 2.644, 1 As at 2.666, 1 As at 2.836, 1 Nb at 2.837", "bader_charge_e": 0.94}, {"element": "As", "height_ang": 1.09, "neighbours_ang": "1 Nb at 2.646, 2 Nb at 2.652, 1 Nb at 2.681, 1 As at 2.796, 1 Nb at 2.836", "bader_charge_e": -0.93}, {"element": "Nb", "height_ang": 1.59, "neighbours_ang": "1 As at 2.589, 1 As at 2.595, 1 As at 2.646, 2 As at 2.652, 1 Nb at 2.837", "bader_charge_e": 0.96}, {"element": "As", "height_ang": 3.43, "neighbours_ang": "1 Nb at 2.589, 1 Nb at 2.595, 1 Nb at 2.619, 3 Nb at 2.625", "bader_charge_e": -1.13}], "cell_ang": [[4.891, 0.0, 0.0], [0.0, 6.369, 0.0], [-2.445, 3.02, 22.976]], "atoms_ang": ["As 2.445 2.775 0.935", "As 3.668 5.959 0.935", "Nb 0.000 1.882 1.307", "Nb 1.223 5.066 1.307", "As 0.000 3.714 3.192", "As 1.223 0.529 3.192", "Nb 2.445 2.821 3.565", "Nb 3.668 6.005 3.565", "As 2.445 4.653 5.450", "As 3.668 1.468 5.450", "Nb 0.000 3.760 5.819", "Nb 1.223 6.944 5.819", "As 0.000 5.591 7.711", "As 1.223 2.407 7.711", "Nb 2.445 4.699 8.087", "Nb 3.668 1.514 8.087", "As 2.445 6.530 9.915", "As 3.668 3.346 9.915", "Nb 0.000 5.637 10.376", "Nb 1.223 2.453 10.376", "As 2.445 7.469 12.548", "As -1.223 4.285 12.548", "Nb 0.000 6.576 13.053", "Nb 1.223 3.392 13.053", "As 0.000 2.039 14.891", "As 1.223 5.224 14.891", "Nb 2.445 7.515 15.229", "Nb -1.223 4.331 15.229", "As 2.445 2.978 17.133", "As -1.223 6.162 17.133", "Nb 0.000 8.454 17.516", "Nb 1.223 5.269 17.516", "As 0.000 3.917 19.397", "As 1.223 7.101 19.397", "Nb 2.445 3.024 19.765", "Nb -1.223 6.208 19.765", "As 2.445 4.856 21.653", "As -1.223 8.040 21.653", "Nb 0.000 3.963 22.026", "Nb 1.223 7.147 22.026"]}}, "free_path": "It leapt 1.1 Å sideways between two points, past a ridge that wasn't calculated, so it gives no barrier.", "perfect_crystal_r2SCAN": {"space_group": "I4_1md (109)", "unstrained_cell_to_which_the_indices_refer": {"a_ang": 3.458, "b_ang": 3.458, "c_ang": 11.762, "alpha": 90.0, "beta": 90.0, "gamma": 90.0}, "bulk_modulus_at_fixed_shape_and_sites_GPa": 173, "atoms": [{"element": "As", "neighbours_ang": "2 Nb at 2.624, 4 Nb at 2.630", "bader_charge_e": -1.12}, {"element": "Nb", "neighbours_ang": "2 As at 2.624, 4 As at 2.630", "bader_charge_e": 1.12}]}, "run_times": ["r²SCAN relaxation of the perfect crystal, in the DFT code (4 atoms): 133 s on 8 vCPUs (AMD EPYC).", "a search of paths of slip on the learned potential PET-MAD (24 atoms): 85 s on 16 vCPUs (AMD EPYC).", "r²SCAN single points of the perfect crystal, in the DFT code (40 atoms): 552 s on 8 vCPUs (Intel Xeon).", "r²SCAN relaxations and single points along a slip, in the DFT code, 24 runs (40 atoms): 221 to 1,178 s each on 16 vCPUs (AMD EPYC, AMD EPYC 9755, Intel Xeon).", "PBEsol search for the perfect crystal's volume, in the DFT code (4 atoms): 77 s on 8 vCPUs (Intel Xeon).", "PBEsol single points on r²SCAN's structures, in the DFT code (40 atoms): 575 s on 16 vCPUs (Intel Xeon).", "RPBE search for the perfect crystal's volume, in the DFT code (4 atoms): 80 s on 8 vCPUs (Intel Xeon).", "RPBE single points on r²SCAN's structures, in the DFT code (40 atoms): 571 s on 16 vCPUs (AMD EPYC).", "LDA search for the perfect crystal's volume, in the DFT code (4 atoms): 76 s on 8 vCPUs (Intel Xeon).", "LDA single points on r²SCAN's structures, in the DFT code (40 atoms): 1,954 s on 16 vCPUs (Intel Xeon)."]}